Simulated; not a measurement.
{"series": "Adsorption of Si(OEt)4 on bixbyite Y₂O₃(111)", "what_changes": "how the surface is ended", "about": "These values are gathered from the members' own records, and the series may have further members that aren't given here. A pair of members is compared in the methods that have both. The methods disagree on it if two put it in opposite orders, each by more than any stated margin, and it's otherwise too close to tell if one is within that margin. Signs are counted likewise. A percentage is null where the mean size is within the margin. Agreement between methods doesn't show that they're right.", "quantities": [{"quantity": "adsorption energy, in eV", "methods_and_checks": ["Plane-wave PAW DFT, with one adsorbate in a periodic slab's cell. A learned potential proposed the poses, r²SCAN+rVV10 relaxed the best, and the other functionals took its lowest structure, which they relaxed again on metals and left as it was elsewhere, so another form may be lower in them. Each value is for the lowest structure found in which the adsorbate stays whole, counted from the clean slab and the free adsorbate, and is negative for binding. A member that reacted in every start, or in effect in its lowest structure, is missing. Reactions weren't searched for and no barrier was calculated, so a member with no remark on a lower product may be only metastable too. Members can also differ in their cell, as each one's coverage shows, and unlike surfaces in their slab's thickness and in how fully they're ended."], "members": [{"member": "bare bixbyite Y₂O₃(111)", "note": "0.5 per nm²; O bonded to the surface's Y at 2.40 Å; its class is unchecked against measurements", "r²SCAN+rVV10": -3.0, "rev-vdW-DF2": -2.57, "RPBE-D3": -2.39, "HSE06-D3": -3.25, "ωB97M-V": -3.16}, {"member": "fluorinated bixbyite Y₂O₃(111), with 3.1 bridging F per nm²", "note": "0.5 per nm²; O bonded to the surface's Y at 2.37 Å; its class is unchecked against measurements", "r²SCAN+rVV10": -2.61, "rev-vdW-DF2": -2.12, "RPBE-D3": -1.79, "HSE06-D3": -2.77, "ωB97M-V": -2.73}, {"member": "hydroxylated bixbyite Y₂O₃(111), with 3.1 bridging OH per nm²", "note": "0.5 per nm²; O bonded to the surface's Y at 2.38 Å; its class is unchecked against measurements", "r²SCAN+rVV10": -2.62, "rev-vdW-DF2": -2.22, "RPBE-D3": -1.95, "HSE06-D3": -2.82, "ωB97M-V": -2.72}], "agreement": {"margin": 0.05, "all methods": {"on_each_member's_sign": {"agree": 3, "disagree": 0}, "on_each_pair's_order": {"agree": 2, "disagree": 0, "too_close_to_tell": 1}}, "rev-vdW-DF2 against r²SCAN+rVV10": {"on_each_member's_sign": {"agree": 3, "disagree": 0}, "on_each_pair's_order": {"agree": 2, "disagree": 0, "too_close_to_tell": 1}, "mean_difference": 0.44, "mean_absolute_difference_as_percent_of_the_mean_size": 16.0, "mean_absolute_difference_in_changes_between_members_as_percent_of_their_mean_size": 23.1}, "RPBE-D3 against r²SCAN+rVV10": {"on_each_member's_sign": {"agree": 3, "disagree": 0}, "on_each_pair's_order": {"agree": 2, "disagree": 0, "too_close_to_tell": 1}, "mean_difference": 0.7, "mean_absolute_difference_as_percent_of_the_mean_size": 25.5, "mean_absolute_difference_in_changes_between_members_as_percent_of_their_mean_size": 53.8}, "HSE06-D3 against r²SCAN+rVV10": {"on_each_member's_sign": {"agree": 3, "disagree": 0}, "on_each_pair's_order": {"agree": 2, "disagree": 0, "too_close_to_tell": 1}, "mean_difference": -0.203, "mean_absolute_difference_as_percent_of_the_mean_size": 7.4, "mean_absolute_difference_in_changes_between_members_as_percent_of_their_mean_size": 23.1}, "ωB97M-V against r²SCAN+rVV10": {"on_each_member's_sign": {"agree": 3, "disagree": 0}, "on_each_pair's_order": {"agree": 2, "disagree": 0, "too_close_to_tell": 1}, "mean_difference": -0.127, "mean_absolute_difference_as_percent_of_the_mean_size": 4.6, "mean_absolute_difference_in_changes_between_members_as_percent_of_their_mean_size": 15.4}}}]}